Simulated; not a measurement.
{"material": "amorphous Si₇₉Sc₂₁ oxide", "family": "silicate, aluminate and oxynitride glasses", "design": {"Al": 0, "Mg": 0, "Sr": 0, "La": 0, "Y": 0, "Sc": 21, "Ta": 0, "Ti": 0, "nitrogen": 0}, "nominal_atomic_percent": {"Si": 27.29, "Sc": 7.25, "O": 65.46}, "method": "One small cell of this glass, which a learned potential quenched from the melt. r²SCAN in the DFT code relaxed the atoms without spin, in a cell whose volume the potential had set, and HSE06 was run on the result. A gap lies between a cell's highest filled and lowest empty levels at Γ, so tail and defect states count. The formation energy is from the elements' crystals and O₂ and N₂ molecules, with no correction. The quench is many orders of magnitude faster than any real melt's, and the glass has no hydrogen or pores, so a deposited film may be denser or lighter. This composition may crystallise or unmix when it is really melted.", "check_against_measurements": "None of these values has been checked against measurements.", "atoms_in_the_cell": {"O": 53, "Sc": 6, "Si": 22}, "shows_crystalline_order": false, "formation_energy_ev_per_atom": -3.021, "r2scan_gap_ev": 4.036, "hse06_gap_ev": 5.379, "relaxation": {"converged": true, "steps": 7, "energy_change_ev": -0.129, "largest_force_left_ev_per_angstrom": 0.048}, "structure_from_the_learned_potential": {"cubic_cell_side_angstrom": 10.586, "positions_angstrom": {"O": [[5.627, 2.613, 10.337], [7.241, 0.685, 9.03], [2.86, 3.442, 3.495], [8.757, 5.584, 5.294], [1.327, 3.98, 0.117], [3.374, 3.113, 9.268], [6.113, 5.676, 4.542], [10.432, 9.106, 7.154], [9.082, 2.588, 9.678], [2.959, 1.968, 1.072], [5.195, 9.294, 3.337], [8.776, 0.551, 0.686], [6.647, 4.761, 0.722], [4.812, 6.847, 1.056], [5.29, 2.387, 7.613], [7.825, 9.414, 7.082], [0.353, 4.734, 3.881], [1.582, 5.617, 8.617], [6.768, 6.316, 6.981], [3.794, 4.418, 0.928], [7.989, 5.128, 8.924], [6.262, 7.102, 9.497], [3.703, 6.932, 5.976], [0.834, 8.083, 9.65], [7.816, 8.78, 3.001], [2.272, 8.64, 7.088], [4.843, 9.377, 6.82], [0.495, 6.892, 5.382], [7.659, 2.761, 1.515], [1.828, 0.057, 10.335], [9.577, 6.828, 3.173], [10.22, 5.964, 10.46], [2.21, 6.394, 0.587], [8.904, 8.042, 9.115], [5.348, 4.778, 8.616], [6.214, 8.951, 0.901], [7.627, 6.856, 1.257], [3.95, 1.01, 3.91], [5.276, 2.943, 2.492], [2.225, 4.551, 5.674], [4.794, 3.191, 5.07], [0.803, 2.281, 4.543], [3.034, 9.238, 4.752], [9.184, 1.504, 3.195], [9.7, 10.574, 8.91], [0.875, 0.997, 2.163], [0.187, 10.324, 4.383], [6.526, 1.229, 5.73], [2.952, 10.044, 2.116], [9.724, 8.297, 1.084], [3.342, 6.081, 3.019], [6.807, 0.518, 2.411], [7.075, 3.831, 6.162]], "Sc": [[1.235, 9.694, 8.746], [0.85, 8.926, 5.471], [1.907, 6.195, 6.823], [6.339, 0.043, 7.329], [4.168, 5.419, 4.626], [8.544, 4.303, 10.532]], "Si": [[9.069, 9.266, 8.022], [7.185, 5.405, 5.697], [3.662, 8.566, 6.193], [10.012, 7.627, 10.229], [10.058, 5.987, 4.446], [0.126, 1.12, 3.586], [6.495, 9.528, 2.4], [2.117, 0.57, 1.229], [6.122, 3.327, 1.157], [6.225, 7.349, 0.504], [8.645, 1.045, 9.7], [1.524, 3.734, 4.431], [8.163, 1.286, 1.982], [2.819, 3.315, 0.205], [4.233, 2.556, 3.638], [8.683, 7.697, 2.171], [3.535, 5.966, 1.439], [6.618, 5.838, 8.527], [3.784, 10.04, 3.492], [4.97, 3.248, 8.974], [5.988, 2.661, 6.117], [1.24, 5.546, 10.178]]}}, "structure_relaxed_by_dft": {"cubic_cell_side_angstrom": 10.586, "positions_angstrom": {"O": [[5.611, 2.582, 10.342], [7.254, 0.66, 8.992], [2.859, 3.452, 3.52], [8.771, 5.56, 5.322], [1.338, 3.995, 0.072], [3.374, 3.11, 9.247], [6.143, 5.689, 4.554], [10.448, 9.102, 7.172], [9.081, 2.559, 9.707], [2.939, 1.991, 1.068], [5.155, 9.284, 3.295], [8.735, 0.508, 0.697], [6.651, 4.731, 0.655], [4.815, 6.846, 1.044], [5.291, 2.365, 7.615], [7.846, 9.36, 7.06], [0.349, 4.74, 3.864], [1.634, 5.707, 8.642], [6.777, 6.31, 7.004], [3.784, 4.436, 0.894], [8.032, 5.116, 8.919], [6.292, 7.089, 9.497], [3.703, 6.929, 5.977], [0.86, 8.155, 9.708], [7.795, 8.796, 3.003], [2.262, 8.64, 7.059], [4.82, 9.403, 6.795], [0.49, 6.881, 5.392], [7.658, 2.744, 1.517], [1.791, 0.132, 10.307], [9.553, 6.845, 3.2], [10.245, 5.999, 10.462], [2.192, 6.405, 0.65], [8.927, 8.038, 9.126], [5.384, 4.752, 8.634], [6.24, 8.936, 0.885], [7.626, 6.846, 1.275], [3.94, 1.01, 3.895], [5.264, 2.962, 2.475], [2.191, 4.55, 5.692], [4.824, 3.197, 5.056], [0.778, 2.298, 4.533], [3.017, 9.225, 4.731], [9.147, 1.453, 3.226], [9.705, 10.552, 8.921], [0.825, 1.057, 2.127], [0.248, 10.327, 4.351], [6.543, 1.215, 5.745], [2.893, 10.068, 2.104], [9.707, 8.315, 1.106], [3.402, 6.072, 3.037], [6.766, 0.516, 2.411], [7.06, 3.832, 6.207]], "Sc": [[1.231, 9.721, 8.745], [0.816, 8.921, 5.476], [1.913, 6.202, 6.82], [6.379, 0.002, 7.315], [4.219, 5.425, 4.644], [8.563, 4.278, 10.52]], "Si": [[9.072, 9.254, 8.029], [7.198, 5.391, 5.729], [3.657, 8.569, 6.179], [10.032, 7.661, 10.25], [10.057, 5.981, 4.455], [0.111, 1.131, 3.576], [6.472, 9.525, 2.379], [2.079, 0.605, 1.211], [6.135, 3.314, 1.132], [6.242, 7.329, 0.504], [8.637, 1.018, 9.713], [1.512, 3.744, 4.437], [8.139, 1.264, 1.985], [2.825, 3.327, 0.178], [4.231, 2.563, 3.638], [8.661, 7.707, 2.18], [3.545, 5.965, 1.445], [6.648, 5.812, 8.549], [3.747, 10.041, 3.473], [4.977, 3.223, 8.972], [5.993, 2.64, 6.13], [1.257, 5.573, 10.195]]}}, "run_times": ["a learned potential's quench at 7 K/ps in LAMMPS, 4 melts to a run, 4 runs (400 to 402 atoms): 5,118 to 5,184 s each on 4 vCPUs (AMD EPYC).", "a learned potential's quench of 6 small cells in LAMMPS (81 atoms): 230 s on 4 vCPUs (AMD EPYC).", "r²SCAN relaxation, 6 runs (81 atoms): 18 to 52 s each on 16 vCPUs (AMD EPYC).", "r²SCAN single point, 6 runs (81 atoms): 7 to 10 s each on 16 vCPUs (AMD EPYC, Intel Xeon).", "HSE06 single point, 6 runs (81 atoms): 16 to 27 s each on 16 vCPUs (AMD EPYC, Intel Xeon)."]}